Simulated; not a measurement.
{"series": "Ordered monolayers: R = 11-hydroxyundecyl; bare Ag(111); 4.63 molecules per nm²", "what_changes": "the head", "about": "These values are gathered from the members' own records, and the series may have further members that aren't given here. A pair of members is compared in the methods that have both. The methods disagree on it if two put it in opposite orders, each by more than any stated margin, and it's otherwise too close to tell if one is within that margin. Signs are counted likewise. A percentage is null where the mean size is within the margin. Agreement between methods doesn't show that they're right.", "quantities": [{"quantity": "the energy of the equation, per molecule, in eV", "methods_and_checks": ["Plane-wave PAW DFT in VASP 6.6.1, at 0 K with no vibrations. rev-vdW-DF2 relaxed the structures, and r²SCAN+rVV10, optB88-vdW and BEEF-vdW are single points on those. These calculations missed our marks against measured monolayers, as their changes of work function are off by 69 to 87%, mostly too negative, and their energies are unchecked. A second, harder search of 55 random layers found a packing over 0.1 eV lower for 3 of them, by up to 0.3 eV (16%). It moved their changes of work function, which depend strongly on the packing, by about 0.14 eV (12%) on average, and by up to 1.6 eV."], "members": [{"member": "R–COOH → RCOO* + ½ H₂", "rev-vdW-DF2": -1.15, "r²SCAN+rVV10": -1.41, "optB88-vdW": -1.68, "BEEF-vdW": -0.72}, {"member": "R–PO(OH)₂ → RPO₃H* + ½ H₂", "rev-vdW-DF2": -1.98, "r²SCAN+rVV10": -2.33, "optB88-vdW": -2.55, "BEEF-vdW": -1.32}, {"member": "R–SH → RS* + ½ H₂", "rev-vdW-DF2": -1.66, "r²SCAN+rVV10": -1.83, "optB88-vdW": -2.07, "BEEF-vdW": -1.05}], "agreement": {"margin": 0.1, "all methods": {"on_each_member's_sign": {"agree": 3, "disagree": 0}, "on_each_pair's_order": {"agree": 3, "disagree": 0}}, "r²SCAN+rVV10 against rev-vdW-DF2": {"on_each_member's_sign": {"agree": 3, "disagree": 0}, "on_each_pair's_order": {"agree": 3, "disagree": 0}, "mean_difference": -0.26, "mean_absolute_difference_as_percent_of_the_mean_size": 16.3, "mean_absolute_difference_in_changes_between_members_as_percent_of_their_mean_size": 21.7}, "optB88-vdW against rev-vdW-DF2": {"on_each_member's_sign": {"agree": 3, "disagree": 0}, "on_each_pair's_order": {"agree": 3, "disagree": 0}, "mean_difference": -0.503, "mean_absolute_difference_as_percent_of_the_mean_size": 31.5, "mean_absolute_difference_in_changes_between_members_as_percent_of_their_mean_size": 19.3}, "BEEF-vdW against rev-vdW-DF2": {"on_each_member's_sign": {"agree": 3, "disagree": 0}, "on_each_pair's_order": {"agree": 3, "disagree": 0}, "mean_difference": 0.567, "mean_absolute_difference_as_percent_of_the_mean_size": 35.5, "mean_absolute_difference_in_changes_between_members_as_percent_of_their_mean_size": 27.7}}}, {"quantity": "the change of work function, in eV", "methods_and_checks": ["Plane-wave PAW DFT in VASP 6.6.1, at 0 K with no vibrations. rev-vdW-DF2 relaxed the structures, and r²SCAN+rVV10, optB88-vdW and BEEF-vdW are single points on those. These calculations missed our marks against measured monolayers, as their changes of work function are off by 69 to 87%, mostly too negative, and their energies are unchecked. A second, harder search of 55 random layers found a packing over 0.1 eV lower for 3 of them, by up to 0.3 eV (16%). It moved their changes of work function, which depend strongly on the packing, by about 0.14 eV (12%) on average, and by up to 1.6 eV."], "members": [{"member": "R–COOH → RCOO* + ½ H₂", "rev-vdW-DF2": 0.05, "r²SCAN+rVV10": 0.12, "optB88-vdW": 0.06, "BEEF-vdW": 0.29}, {"member": "R–PO(OH)₂ → RPO₃H* + ½ H₂", "rev-vdW-DF2": -0.3, "r²SCAN+rVV10": -0.24, "optB88-vdW": -0.3, "BEEF-vdW": -0.07}, {"member": "R–SH → RS* + ½ H₂", "rev-vdW-DF2": -0.24, "r²SCAN+rVV10": -0.15, "optB88-vdW": -0.22, "BEEF-vdW": 0.01}], "agreement": {"margin": 0.3, "all methods": {"on_each_member's_sign": {"agree": 0, "disagree": 0, "too_close_to_tell": 3}, "on_each_pair's_order": {"agree": 1, "disagree": 0, "too_close_to_tell": 2}}, "r²SCAN+rVV10 against rev-vdW-DF2": {"on_each_member's_sign": {"agree": 0, "disagree": 0, "too_close_to_tell": 3}, "on_each_pair's_order": {"agree": 1, "disagree": 0, "too_close_to_tell": 2}, "mean_difference": 0.0733, "mean_absolute_difference_as_percent_of_the_mean_size": null, "mean_absolute_difference_in_changes_between_members_as_percent_of_their_mean_size": null}, "optB88-vdW against rev-vdW-DF2": {"on_each_member's_sign": {"agree": 0, "disagree": 0, "too_close_to_tell": 3}, "on_each_pair's_order": {"agree": 1, "disagree": 0, "too_close_to_tell": 2}, "mean_difference": 0.01, "mean_absolute_difference_as_percent_of_the_mean_size": null, "mean_absolute_difference_in_changes_between_members_as_percent_of_their_mean_size": null}, "BEEF-vdW against rev-vdW-DF2": {"on_each_member's_sign": {"agree": 0, "disagree": 0, "too_close_to_tell": 3}, "on_each_pair's_order": {"agree": 1, "disagree": 0, "too_close_to_tell": 2}, "mean_difference": 0.24, "mean_absolute_difference_as_percent_of_the_mean_size": null, "mean_absolute_difference_in_changes_between_members_as_percent_of_their_mean_size": null}}}]}